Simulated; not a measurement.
{"material": "I4/m Ti₅Te₄(110) on Fm-3m NaH(100)", "family": "metals on semiconductors and insulators", "design": {"substrate": "NaH", "film": "Ti5Te4", "fit": 1}, "method": "One abrupt interface between two stoichiometric slabs in vacuum, at 0 K, with the film strained to the substrate. Indices are on the axes of each space group's standard setting. Each crystal was relaxed beforehand in r²SCAN+rVV10 in VASP. The learned potential PET-MAD ranked its faces and endings, and with D3 chose the arrangement, and but for magnetic metals and some other magnets set the film's thinning and inner displacements and each slab's far face, which DFT holds as they are. r²SCAN+rVV10 in our DFT code (PAW, 480 eV, dipole correction) relaxed up to 6 Å on each side of the interface, and the same atoms of each slab alone, for up to three pairs of endings. The values are those of the pair with the highest work of separation less the cost of its two cuts, which is the potential's less what the bare slabs gain in DFT. Band edges are those of the unstrained bulk crystals in HSE06, plus any spin–orbit shift from r²SCAN in VASP, lined up by the atoms' potentials in each slab's middle, and followed to the interface along any field there.", "check_against_measurements": {"summary": "The barriers were compared with published measurements on 249 pairs, whatever face was measured and with a pair's two barriers related by its measured gap, and were 0.45 eV off for electrons and 0.53 for holes (root mean square), with the largest misses on wide gaps. Their differences between two substrates under one metal beat predicting none, though for electrons only narrowly without the gaps of over 5 eV, but those between two metals on one substrate didn't: they were 0.44 eV off against 0.38, though 70% of those measured at 0.2 eV or more had the right sign. The works were compared with those of 62 pairs, mostly from liquid drops on ceramics or glass and then raised by 28% (the median by which the solid metals' calculated surface energies exceed their liquids' measured surface tensions), and were 0.76 J/m² too high on average, most of all on nitrides, SiC and diamond, and their differences were worse than predicting none (1.04 against 0.54 J/m²). The dipole is unchecked. Where two metals' barriers were calculated to differ by 0.65 eV or more, the measured difference was typically a third of that, so a ranking of metals is the calculation's, and may not hold in real contacts. The 25 electron barriers that were calculated at 0.6 eV or less, with 1.5 eV or more for holes, were 0.5 eV too low on average. About a fifth of the library was added after this comparison: most of its magnets, ordered alloys and semimetals, every crystal of over 24 atoms, and those with Pr, Nd or a noble gas. Eleven electron barriers with those metals, seven of them Cr's, were then 0.77 eV off, or 0.43 without Cr on BN, which was 2.2 eV too low. Three more were stopped unfinished.", "properties": {"electron barrier": {"bar": "missed, with an error in a change of substrate of 0.63 eV, against a bar of 0.40 and 1.31 for predicting no change", "least_change_taken_as_resolved": "0.65 eV"}, "hole barrier": {"bar": "missed, with an error in a change of substrate of 0.80 eV, against a bar of 0.40 and 1.71 for predicting no change", "least_change_taken_as_resolved": "0.8 eV"}}, "failed": {"a barrier's change between two metals on one substrate": "an error of 0.44 eV, against a bar of 0.40 and 0.38 for predicting no change", "work of separation": "an error in a change of 1.04 J/m², against a bar of 0.45 and 0.54 for predicting no change"}}, "known_limit": "Against measurements of liquid metals on crystals with a gap, this method's works of separation did worse than predicting no change. They are those of ideal, clean faces, and can be many times the measured ones, above all on diamond, SiC and nitrides. Our DFT code often warns that a k-mesh, which is shifted off Γ, lacks the crystal's symmetry. For 107 bulk crystals with that warning, the HSE06 gaps were within 0.1 eV of VASP's. Its effect on the slabs is untested.", "warnings": ["Nothing tests how far the two crystals would react in time, or whether this interface could be grown. Other faces, endings or oxygen contents can give very different values."], "caution": "Some of these results are doubtful; see the notes after them.", "substrate": {"formula": "NaH", "space_group": "Fm-3m", "lattice_lengths_A": [4.759, 4.759, 4.759], "face": "(100)", "cells_in_the_ending": 1, "outer_planes_before_relaxing": "NaH, NaH at 2.4 Å", "on_the_relaxed_bare_face": "each element's outermost atom lies at a depth of 0.0 Å for H and 0.0 Å for Na", "hse06_gap_eV": 4.9, "r2scan_rvv10_gap_without_spin_orbit_coupling_eV": 4.4, "spin_orbit_coupling_included": false, "bare_ionisation_energy_eV": 5.02, "bare_electron_affinity_eV": 0.12}, "film": {"formula": "Ti5Te4", "space_group": "I4/m", "lattice_lengths_A": [10.152, 10.152, 3.738], "face": "(110)", "cells_in_the_ending": 1, "outer_planes_before_relaxing": "TiTe, Te at 0.8 Å, Ti at 2.0 Å, Ti at 2.4 Å", "on_the_relaxed_bare_face": "each element's outermost atom lies at a depth of 0.0 Å for Te and 0.6 Å for Ti", "note": "The lattice lengths are the unstrained crystal's, and the bare levels the strained film's.", "bare_work_function_eV": 3.86}, "fit": "4 cells of Ti₅Te₄(110) on 10 of NaH(100), with [001] along [01-3], in 113.2 Å² and 232 atoms; the film is strained by +4.8% and +0.7% in the plane and −1.5% along its normal", "values": {"electron_barrier_eV": 2.33, "hole_barrier_eV": 2.57, "work_of_separation_J_per_m2": 0.45, "shortest_distance_across_A": 1.9, "interface_dipole_eV": 1.41}, "standard_errors": {}, "definitions": {"electron_barrier_eV": "The substrate's conduction edge less the Fermi level.", "hole_barrier_eV": "The Fermi level less the substrate's valence edge.", "work_of_separation_J_per_m2": "The energy to part the interface into two relaxed slabs, with the film still strained.", "shortest_distance_across_A": "The shortest distance between an atom of the substrate and one of the film.", "interface_dipole_eV": "How far joining raises the film's levels against the substrate's, from where a common vacuum level puts them."}, "search": ["the learned potential PET-MAD, with D3's dispersion, relaxed 32 placings, and has a work of separation of 0.62 J/m² for this one", "NaH ends, before relaxing and in one cell of its face, in NaH, NaH at 2.4 Å", "Ti₅Te₄ ends, before relaxing and in one cell of its face, in TiTe, Te at 0.8 Å, Ti at 2.0 Å, Ti at 2.4 Å"], "other_endings": [], "bonding": "shortest distance across 1.90 Å (Ti–H, the film's atom first); contacts within 1.17 times their covalent radii and 0.7 Å of both atoms' shortest: Ti–H 2.6 per nm² at 1.90–2.00 Å, Te–Na 7.9 per nm² at 3.02–3.52 Å, Ti–Na 0.9 per nm² at 3.60 Å", "structure": {"cell_A": [[3.365, 6.73, 0.0], [-13.461, 6.73, 0.0], [0.0, 0.0, 44.8]], "symbols": "Na H Na H Na H Na H Na H Na H Na H Na H Na H Na H Na H Na H Na H Na H Na H Na H Na H Na H Na H Na H Na H Na H Na H Na H Na H Na H Na H Na H Na H Na H Na H Na H Na H Na H Na H Na H Na H Na H Na H Na H Na H Na H Na H Na H Na H Na H Na H Na H Na H Na H Na H Na H Na H Na H Na H Na H Na H Na H Na H Na H Na H Na H Na H Na H Na H Na H Na H Na H Na H Na H Na H Na H Na H Na H Na H Na H Na H Na H Na H Na H Te Ti Te Ti Ti Ti Te Ti Te Te Ti Te Ti Ti Ti Te Ti Te Te Ti Te Ti Ti Ti Te Ti Te Te Ti Te Ti Ti Ti Te Ti Te Te Ti Te Ti Ti Ti Te Ti Te Te Ti Te Ti Ti Ti Te Ti Te Te Ti Te Ti Ti Ti Te Ti Te Te Ti Te Ti Ti Ti Te Ti Te", "substrate_atoms": 160, "positions_from_the_learned_potential_A": [[-8.41, 8.41, 6.83], [-10.1, 6.73, 6.81], [-6.72, 10.1, 9.2], [-8.41, 8.42, 9.21], [-8.41, 8.41, 11.58], [-10.1, 10.1, 11.58], [-10.1, 6.73, 13.96], [-8.41, 8.41, 13.96], [-8.41, 8.41, 16.34], [-6.73, 6.73, 16.34], [-10.1, 6.73, 18.72], [-8.41, 8.41, 18.72], [-8.43, 8.43, 21.02], [-10.06, 6.65, 21.11], [-10.07, 6.89, 23.51], [-8.44, 8.4, 23.13], [-8.41, 11.78, 6.83], [-10.1, 10.1, 6.81], [-10.09, 6.74, 9.2], [-8.41, 11.78, 9.21], [-8.41, 11.78, 11.58], [0.0, 0.0, 11.58], [-10.1, 10.1, 13.96], [-8.41, 11.78, 13.96], [-8.41, 11.78, 16.34], [-6.73, 10.1, 16.34], [-10.1, 10.1, 18.72], [-8.41, 11.78, 18.72], [-8.46, 11.78, 21.08], [-10.11, 10.07, 21.03], [-10.2, 10.05, 23.55], [-8.51, 11.74, 23.29], [-5.05, 5.05, 6.83], [-6.73, 3.37, 6.81], [-3.36, 6.74, 9.2], [-5.04, 5.05, 9.21], [-5.05, 5.05, 11.58], [-6.73, 6.73, 11.58], [-6.73, 3.37, 13.96], [-5.05, 5.05, 13.96], [-5.05, 5.05, 16.34], [-3.37, 3.37, 16.34], [-6.73, 3.37, 18.72], [-5.05, 5.05, 18.72], [-5.04, 5.12, 21.14], [-6.82, 3.46, 21.26], [-6.62, 3.61, 23.86], [-4.92, 5.23, 23.4], [-5.05, 8.41, 6.83], [-6.73, 6.73, 6.81], [-6.72, 3.37, 9.2], [-5.04, 8.42, 9.21], [-5.05, 8.41, 11.58], [-6.73, 10.1, 11.58], [-6.73, 6.73, 13.96], [-5.05, 8.41, 13.96], [-5.05, 8.41, 16.34], [-3.37, 6.73, 16.34], [-6.73, 6.73, 18.72], [-5.05, 8.41, 18.72], [-5.01, 8.45, 20.98], [-6.68, 6.79, 21.17], [-6.53, 7.07, 23.65], [-5.47, 9.15, 24.64], [-8.41, 5.05, 6.83], [-6.73, 10.1, 6.81], [-6.72, 6.74, 9.2], [-8.41, 5.05, 9.21], [-8.41, 5.05, 11.58], [-10.1, 6.73, 11.58], [-6.73, 10.1, 13.96], [-8.41, 5.05, 13.96], [-8.41, 5.05, 16.34], [-3.37, 10.1, 16.34], [-6.73, 10.1, 18.72], [-8.41, 5.05, 18.72], [-8.4, 5.09, 20.98], [-6.63, 10.12, 21.19], [-7.11, 10.14, 23.49], [-7.56, 5.64, 24.8], [-1.68, 5.05, 6.83], [-3.37, 3.37, 6.81], [0.01, 6.74, 9.2], [-1.68, 5.05, 9.21], [-1.68, 5.05, 11.58], [-3.37, 6.73, 11.58], [-3.37, 3.37, 13.96], [-1.68, 5.05, 13.96], [-1.68, 5.05, 16.34], [-0.0, 3.37, 16.34], [-3.37, 3.37, 18.72], [-1.68, 5.05, 18.72], [-1.67, 5.02, 21.07], [-3.35, 3.31, 21.09], [-3.49, 3.39, 23.36], [-1.61, 4.9, 23.29], [-1.68, 8.41, 6.83], [-3.37, 6.73, 6.81], [-3.36, 3.37, 9.2], [-1.68, 8.42, 9.21], [-1.68, 8.41, 11.58], [-3.37, 10.1, 11.58], [-3.37, 6.73, 13.96], [-1.68, 8.41, 13.96], [-1.68, 8.41, 16.34], [-0.0, 6.73, 16.34], [-3.37, 6.73, 18.72], [-1.68, 8.41, 18.72], [-1.72, 8.41, 21.13], [-3.38, 6.78, 21.1], [-3.1, 6.57, 23.74], [-1.79, 8.51, 23.37], [-11.78, 8.41, 6.83], [-0.0, 0.0, 6.81], [-10.09, 10.1, 9.2], [-11.78, 8.42, 9.21], [-11.78, 8.41, 11.58], [-0.0, 3.37, 11.58], [0.0, 0.0, 13.96], [-11.78, 8.41, 13.96], [-11.78, 8.41, 16.34], [-10.1, 6.73, 16.34], [0.0, 0.0, 18.72], [-11.78, 8.41, 18.72], [-11.79, 8.38, 21.1], [3.3, 6.75, 21.13], [-9.97, 13.28, 23.74], [-11.79, 8.34, 23.38], [1.68, 5.05, 6.83], [-0.0, 3.37, 6.81], [-13.45, 6.74, 9.2], [1.69, 5.05, 9.21], [1.68, 5.05, 11.58], [-0.0, 6.73, 11.58], [0.0, 3.37, 13.96], [1.68, 5.05, 13.96], [1.68, 5.05, 16.34], [-10.1, 10.1, 16.34], [0.0, 3.37, 18.72], [1.68, 5.05, 18.72], [1.7, 4.99, 21.11], [-0.06, 3.28, 21.1], [0.0, 3.22, 23.55], [1.63, 4.88, 23.41], [-1.68, 1.68, 6.83], [-0.0, 6.73, 6.81], [0.01, 3.37, 9.2], [-1.68, 1.69, 9.21], [-1.68, 1.68, 11.58], [-3.37, 3.37, 11.58], [0.0, 6.73, 13.96], [-1.68, 1.68, 13.96], [-1.68, 1.68, 16.34], [-0.0, 0.0, 16.34], [0.0, 6.73, 18.72], [-1.68, 1.68, 18.72], [-1.67, 1.64, 20.92], [0.03, 6.77, 21.15], [0.1, 6.52, 23.46], [-1.5, 1.12, 24.59], [-6.55, 5.55, 37.99], [-1.61, 3.08, 37.39], [-4.31, 2.33, 37.2], [-6.63, 3.49, 36.09], [-0.35, 4.56, 35.52], [-3.36, 3.96, 35.13], [-5.69, 5.12, 34.04], [-8.4, 4.37, 33.48], [-3.52, 1.94, 33.21], [-7.38, 3.86, 30.94], [-2.5, 1.43, 30.67], [-3.53, 4.06, 30.16], [-5.87, 5.23, 29.02], [-1.32, 2.84, 28.62], [-4.27, 2.33, 28.14], [-6.59, 3.44, 27.02], [-7.64, 6.01, 26.63], [-2.7, 3.66, 26.25], [-0.66, 0.5, 37.99], [-9.19, 4.76, 37.39], [-8.52, 10.74, 37.2], [-10.84, 11.9, 36.09], [-7.93, 6.24, 35.52], [-10.93, 5.64, 35.13], [-13.26, 6.8, 34.04], [0.85, 6.05, 33.48], [-7.73, 10.35, 33.21], [1.88, 5.54, 30.94], [-6.71, 9.84, 30.67], [-11.09, 5.72, 30.12], [0.04, 0.17, 29.01], [-8.87, 4.56, 28.59], [-8.49, 10.71, 28.09], [-10.8, 11.92, 26.94], [-1.69, 1.08, 26.5], [-10.3, 5.24, 26.2], [-4.87, 8.91, 37.99], [0.07, 6.45, 37.39], [-2.63, 5.69, 37.2], [-4.95, 6.85, 36.09], [-2.04, 1.19, 35.52], [-1.68, 7.32, 35.13], [-4.0, 8.48, 34.04], [-6.72, 7.73, 33.48], [-1.84, 5.3, 33.21], [-5.69, 7.22, 30.94], [-0.82, 4.79, 30.67], [-1.85, 7.42, 30.15], [-4.22, 8.54, 29.01], [0.45, 6.39, 28.63], [-2.59, 5.69, 28.12], [-4.93, 6.8, 26.93], [-5.86, 9.4, 26.53], [-1.01, 7.03, 26.25], [1.02, 3.87, 37.99], [-7.5, 8.13, 37.39], [-10.2, 7.38, 37.2], [-12.52, 8.53, 36.09], [-6.24, 9.61, 35.52], [-9.25, 9.0, 35.13], [-11.57, 10.16, 34.04], [-0.83, 2.69, 33.48], [-9.41, 6.98, 33.21], [0.19, 2.18, 30.94], [-8.39, 6.48, 30.67], [-9.42, 9.08, 30.11], [1.7, 3.55, 29.0], [-7.14, 7.98, 28.59], [-10.15, 7.34, 28.07], [-12.48, 8.53, 26.93], [-0.04, 4.44, 26.9], [-8.55, 8.64, 26.18]], "relaxed_positions_A": [[-8.41, 8.41, 6.83], [-10.1, 6.73, 6.81], [-6.72, 10.1, 9.2], [-8.41, 8.42, 9.21], [-8.41, 8.41, 11.58], [-10.1, 10.1, 11.58], [-10.1, 6.73, 13.96], [-8.41, 8.41, 13.96], [-8.41, 8.41, 16.34], [-6.73, 6.73, 16.34], [-10.1, 6.73, 18.72], [-8.41, 8.41, 18.72], [-8.43, 8.42, 21.05], [-10.06, 6.67, 21.09], [-10.09, 6.9, 23.64], [-8.43, 8.38, 23.17], [-8.41, 11.78, 6.83], [-10.1, 10.1, 6.81], [-10.09, 6.74, 9.2], [-8.41, 11.78, 9.21], [-8.41, 11.78, 11.58], [0.0, 0.0, 11.58], [-10.1, 10.1, 13.96], [-8.41, 11.78, 13.96], [-8.41, 11.78, 16.34], [-6.73, 10.1, 16.34], [-10.1, 10.1, 18.72], [-8.41, 11.78, 18.72], [-8.45, 11.8, 21.11], [-10.1, 10.07, 21.03], [-10.18, 10.05, 23.57], [-8.48, 11.78, 23.31], [-5.05, 5.05, 6.83], [-6.73, 3.37, 6.81], [-3.36, 6.74, 9.2], [-5.04, 5.05, 9.21], [-5.05, 5.05, 11.58], [-6.73, 6.73, 11.58], [-6.73, 3.37, 13.96], [-5.05, 5.05, 13.96], [-5.05, 5.05, 16.34], [-3.37, 3.37, 16.34], [-6.73, 3.37, 18.72], [-5.05, 5.05, 18.72], [-5.04, 5.12, 21.17], [-6.8, 3.45, 21.21], [-6.62, 3.64, 23.99], [-4.94, 5.28, 23.42], [-5.05, 8.41, 6.83], [-6.73, 6.73, 6.81], [-6.72, 3.37, 9.2], [-5.04, 8.42, 9.21], [-5.05, 8.41, 11.58], [-6.73, 10.1, 11.58], [-6.73, 6.73, 13.96], [-5.05, 8.41, 13.96], [-5.05, 8.41, 16.34], [-3.37, 6.73, 16.34], [-6.73, 6.73, 18.72], [-5.05, 8.41, 18.72], [-5.01, 8.45, 21.03], [-6.69, 6.78, 21.11], [-6.53, 7.08, 23.77], [-5.46, 9.15, 24.69], [-8.41, 5.05, 6.83], [-6.73, 10.1, 6.81], [-6.72, 6.74, 9.2], [-8.41, 5.05, 9.21], [-8.41, 5.05, 11.58], [-10.1, 6.73, 11.58], [-6.73, 10.1, 13.96], [-8.41, 5.05, 13.96], [-8.41, 5.05, 16.34], [-3.37, 10.1, 16.34], [-6.73, 10.1, 18.72], [-8.41, 5.05, 18.72], [-8.39, 5.1, 21.02], [-6.63, 10.12, 21.19], [-7.12, 10.15, 23.6], [-7.62, 5.65, 24.87], [-1.68, 5.05, 6.83], [-3.37, 3.37, 6.81], [0.01, 6.74, 9.2], [-1.68, 5.05, 9.21], [-1.68, 5.05, 11.58], [-3.37, 6.73, 11.58], [-3.37, 3.37, 13.96], [-1.68, 5.05, 13.96], [-1.68, 5.05, 16.34], [0.0, 3.37, 16.34], [-3.37, 3.37, 18.72], [-1.68, 5.05, 18.72], [-1.68, 5.05, 21.11], [-3.36, 3.33, 21.11], [-3.5, 3.44, 23.44], [-1.62, 4.9, 23.32], [-1.68, 8.41, 6.83], [-3.37, 6.73, 6.81], [-3.36, 3.37, 9.2], [-1.68, 8.42, 9.21], [-1.68, 8.41, 11.58], [-3.37, 10.1, 11.58], [-3.37, 6.73, 13.96], [-1.68, 8.41, 13.96], [-1.68, 8.41, 16.34], [0.0, 6.73, 16.34], [-3.37, 6.73, 18.72], [-1.68, 8.41, 18.72], [-1.73, 8.42, 21.17], [-3.38, 6.79, 21.07], [-3.09, 6.59, 23.91], [-1.8, 8.53, 23.42], [-11.78, 8.41, 6.83], [-0.0, 0.0, 6.81], [-10.09, 10.1, 9.2], [-11.78, 8.42, 9.21], [-11.78, 8.41, 11.58], [0.0, 3.37, 11.58], [0.0, 0.0, 13.96], [-11.78, 8.41, 13.96], [-11.78, 8.41, 16.34], [-10.1, 6.73, 16.34], [0.0, 0.0, 18.72], [-11.78, 8.41, 18.72], [-11.79, 8.38, 21.13], [3.31, 6.74, 21.09], [-9.99, 13.28, 23.82], [-11.81, 8.36, 23.4], [1.68, 5.05, 6.83], [-0.0, 3.37, 6.81], [-13.45, 6.74, 9.2], [1.69, 5.05, 9.21], [1.68, 5.05, 11.58], [0.0, 6.73, 11.58], [0.0, 3.37, 13.96], [1.68, 5.05, 13.96], [1.68, 5.05, 16.34], [-10.1, 10.1, 16.34], [0.0, 3.37, 18.72], [1.68, 5.05, 18.72], [1.7, 5.0, 21.13], [-0.05, 3.29, 21.09], [0.02, 3.24, 23.62], [1.65, 4.9, 23.4], [-1.68, 1.68, 6.83], [-0.0, 6.73, 6.81], [0.01, 3.37, 9.2], [-1.68, 1.69, 9.21], [-1.68, 1.68, 11.58], [-3.37, 3.37, 11.58], [0.0, 6.73, 13.96], [-1.68, 1.68, 13.96], [-1.68, 1.68, 16.34], [0.0, 0.0, 16.34], [0.0, 6.73, 18.72], [-1.68, 1.68, 18.72], [-1.67, 1.65, 20.97], [0.04, 6.76, 21.15], [0.1, 6.54, 23.53], [-1.53, 1.12, 24.63], [-6.53, 5.51, 38.06], [-1.59, 3.04, 37.46], [-4.29, 2.29, 37.27], [-6.61, 3.45, 36.16], [-0.33, 4.52, 35.6], [-3.34, 3.92, 35.21], [-5.66, 5.07, 34.12], [-8.38, 4.33, 33.56], [-3.5, 1.9, 33.29], [-7.35, 3.82, 31.01], [-2.48, 1.39, 30.75], [-3.49, 4.01, 30.22], [-5.8, 5.16, 29.11], [-1.32, 2.8, 28.71], [-4.33, 2.32, 28.22], [-6.6, 3.43, 27.12], [-7.65, 5.98, 26.74], [-2.72, 3.65, 26.35], [-0.64, 0.46, 38.06], [-9.16, 4.72, 37.46], [-8.5, 10.7, 37.27], [-10.82, 11.86, 36.16], [-7.9, 6.2, 35.6], [-10.91, 5.6, 35.21], [-13.23, 6.76, 34.12], [0.88, 6.01, 33.56], [-7.71, 10.31, 33.29], [1.9, 5.5, 31.01], [-6.68, 9.8, 30.75], [-11.05, 5.67, 30.18], [0.1, 0.1, 29.1], [-8.85, 4.52, 28.68], [-8.58, 10.72, 28.17], [-10.85, 11.91, 27.04], [-1.69, 1.07, 26.59], [-10.33, 5.23, 26.32], [-4.85, 8.87, 38.06], [0.09, 6.41, 37.46], [-2.61, 5.65, 37.27], [-4.93, 6.81, 36.16], [-2.01, 1.15, 35.6], [-1.66, 7.28, 35.21], [-3.98, 8.44, 34.12], [-6.7, 7.69, 33.56], [-1.82, 5.26, 33.29], [-5.67, 7.18, 31.01], [-0.79, 4.75, 30.75], [-1.81, 7.36, 30.22], [-4.14, 8.47, 29.1], [0.47, 6.36, 28.71], [-2.64, 5.69, 28.2], [-4.96, 6.79, 27.04], [-5.86, 9.38, 26.64], [-1.01, 6.99, 26.35], [1.04, 3.82, 38.06], [-7.48, 8.09, 37.46], [-10.18, 7.33, 37.27], [-12.5, 8.49, 36.16], [-6.22, 9.57, 35.6], [-9.23, 8.96, 35.21], [-11.55, 10.12, 34.12], [-0.81, 2.65, 33.56], [-9.39, 6.94, 33.29], [0.22, 2.13, 31.01], [-8.37, 6.44, 30.75], [-9.39, 9.03, 30.19], [1.77, 3.49, 29.09], [-7.13, 7.95, 28.67], [-10.21, 7.35, 28.15], [-12.51, 8.52, 27.05], [-0.08, 4.4, 27.02], [-8.57, 8.64, 26.29]], "largest_force_eV_per_A": 0.056}, "notes_on_the_results": {"warnings": ["The joined cell has rearranged, moving an atom of H in NaH by 1.7 Å, and another search could end elsewhere."]}, "run_times": ["structure search with the learned potential PET-MAD and D3 (232 atoms): 224 s on 16 vCPUs (Intel Xeon).", "r²SCAN+rVV10 potentials and edges of a bulk crystal in our DFT code (2 atoms): 5 s on 16 vCPUs (AMD EPYC).", "HSE06 band edges of a bulk crystal in our DFT code (2 atoms): 4 s on 16 vCPUs (AMD EPYC).", "r²SCAN+rVV10 relaxation of a slab in our DFT code, 3 runs (72 to 232 atoms): 99 to 704 s each on 16 vCPUs (Intel Xeon).", "r²SCAN+rVV10 single point of a slab in our DFT code, 3 runs (72 to 232 atoms): 70 to 567 s each on 16 vCPUs (Intel Xeon)."]}